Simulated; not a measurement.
{"series": "Competing phases: a (hkl) superlattice of perovskite SrTiO₃ and CaZrO₃, with 1 and 1 planes of cations in turn, stress-free", "what_changes": "the layers' plane", "about": "These values are gathered from the members' own records, and the series may have further members that aren't given here. A pair of members is compared in the methods that have both. The methods disagree on it if two put it in opposite orders, each by more than any stated margin, and it's otherwise too close to tell if one is within that margin. Signs are counted likewise. A percentage is null where the mean size is within the margin. Agreement between methods doesn't show that they're right.", "quantities": [{"quantity": "its energy over the compounds into which it could split, in meV per formula unit", "methods_and_checks": ["DFT in VASP at 0 K, in small ordered cells, from structures that the learned potential PET-MAD proposed. Each functional has its own relaxations, but for HSE06, which is on the r²SCAN+rVV10 structures. For such cells it has no check against measurements."], "members": [{"member": "(001)", "r²SCAN+rVV10": 148.2, "PBEsol": 130.7, "LDA": 150.3, "HSE06": 133.0}, {"member": "(110)", "r²SCAN+rVV10": 112.7, "PBEsol": 94.9, "LDA": 118.9, "HSE06": 90.2}, {"member": "(111)", "r²SCAN+rVV10": 135.2, "PBEsol": 120.0, "LDA": 130.4, "HSE06": 123.5}], "agreement": {"margin": 1.5, "all methods": {"on_each_member's_sign": {"agree": 3, "disagree": 0}, "on_each_pair's_order": {"agree": 3, "disagree": 0}}, "PBEsol against r²SCAN+rVV10": {"on_each_member's_sign": {"agree": 3, "disagree": 0}, "on_each_pair's_order": {"agree": 3, "disagree": 0}, "mean_difference": -16.8, "mean_absolute_difference_as_percent_of_the_mean_size": 12.7, "mean_absolute_difference_in_changes_between_members_as_percent_of_their_mean_size": 7.3}, "LDA against r²SCAN+rVV10": {"on_each_member's_sign": {"agree": 3, "disagree": 0}, "on_each_pair's_order": {"agree": 3, "disagree": 0}, "mean_difference": 1.17, "mean_absolute_difference_as_percent_of_the_mean_size": 3.3, "mean_absolute_difference_in_changes_between_members_as_percent_of_their_mean_size": 31.0}, "HSE06 against r²SCAN+rVV10": {"on_each_member's_sign": {"agree": 3, "disagree": 0}, "on_each_pair's_order": {"agree": 3, "disagree": 0}, "mean_difference": -16.5, "mean_absolute_difference_as_percent_of_the_mean_size": 12.5, "mean_absolute_difference_in_changes_between_members_as_percent_of_their_mean_size": 30.4}}}]}